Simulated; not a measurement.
{"formula": "CuMn2Se2S2", "space_group": "F-43m", "property": "plasma frequency and Fermi velocity", "method": {"name": "r²SCAN", "program": "The DFT code and BoltzTraP2 26.3.1", "known_error": "In our tests on 28 metals, its plasma frequencies missed the measured ones by 13% in the median and were mostly too high, most of all in the magnets Fe and FeSn, at 1.7 and 2.6 times the measured."}, "notes": ["BoltzTraP2 interpolated the bands from 84 irreducible k-points. The sums over the Fermi surface are at 300 K, without spin–orbit coupling. The plasma frequency is Drude's, unscreened. All electrons are taken to have one mean free path λ, which isn't calculated. Correlations that make electrons heavier are left out.", "These are the figures of the magnetic order that is given, and can change much with that order.", "The remaining notes are on the crystal's structure and ground state.", "Without a U, r²SCAN can turn an insulating sulfide or selenide with moments into a metal, as r²SCAN did GaV₄S₈ in our tests, though most such metals had no gap in HSE06 either.", "r²SCAN can give a metal moments that are too large, or that the real one lacks, and can choose the wrong order."], "caution": "The crystal's structure or ground state is in some doubt; see the notes after the results.", "values": {"plasma_frequency_eV": 2.19, "rms_fermi_velocity_1e5_m_per_s": 3.04, "resistivity_times_mean_free_path_1e-16_ohm_m2": 35.3, "spin_polarisation_of_current_percent": 100}, "structure": {"cell": {"a": 10.18}, "sites": [["Cu", "4a", 0, 0, 0], ["Cu", "4c", 0.25, 0.25, 0.25], ["Mn", "16e", 0.619, 0.619, 0.619], ["Se", "16e", 0.8677, 0.8677, 0.8677], ["S", "16e", 0.3814, 0.3814, 0.3814]], "relaxed_in": "r²SCAN", "starting_structure": "a guess, made by putting other elements into another crystal's structure, and relaxing or resizing it with learned potentials"}, "ground_state": {"method": "r²SCAN", "program": "dft", "energy_above_hull_meV_per_atom": 8, "magnetic_order": "ferromagnetic"}, "notes_on_the_results": {"notes": ["The mean plasma frequency is 2.19 eV for the majority spin and 0.03 eV for the minority spin, which add in squares. In these sums the two spins have 0.37 and 0.00 states per eV and atom. With one relaxation time, the current's spin polarisation is 100%, in favour of the majority spin.", "The remaining notes are on the crystal's structure and ground state.", "The Mn ions lie on a symmetry axis and, by a rough count from the net moment, may have their d level partly filled, and no run started from a Jahn–Teller distortion that alternates from ion to ion. So r²SCAN could have missed a gap that needs such a distortion, or an order of the orbitals or charges."]}, "run_times": {"this_property": ["r²SCAN single point with band energies, 5 runs (14 atoms, 8×8×8 k-mesh, spin-polarised): from 23 s (bands at 20 k-points) to 86 s (bands at 320 k-points) on 16 vCPUs (AMD EPYC), summing to 4.3 min.", "BoltzTraP2, band interpolation and Boltzmann transport, 3 runs (14 atoms, 13 bands): from 4 s (20 irreducible k-points) to 5 s (84 irreducible k-points) on 4 vCPUs (AMD EPYC), summing to 13 s.", "Together these used 70 vCPU-minutes."]}}